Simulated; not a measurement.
{"formula": "Zr2Mn5B4", "space_group": "Fmmm", "property": "altermagnetism and spin splitting", "method": {"name": "r²SCAN", "program": "dft", "known_error": "Its classing of a given order agreed with a second analysis for all 137 antiferromagnets in our tests, so it is as sure as the calculated order and structure."}, "notes": ["The remaining notes are on the crystal's structure and ground state.", "r²SCAN can give a metal moments that are too large, or that the real one lacks, and can choose the wrong order.", "r²SCAN's large moments on Mn made several metals' volumes over 5% too large in our tests."], "caution": "The crystal's structure or ground state is in some doubt; see the notes after the results.", "structure": {"cell": {"a": 4.841, "b": 9.208, "c": 11.358}, "sites": [["Zr", "8i", 0, 0, 0.3573], ["Mn", "4a", 0, 0, 0], ["Mn", "8e", 0.25, 0.25, 0], ["Mn", "8f", 0.25, 0.25, 0.25], ["B", "16m", 0, 0.1194, 0.1445]], "relaxed_in": "r²SCAN", "starting_structure": "a guess, made by putting other elements into a known structure and scaling its cell"}, "values": {"is_altermagnet": false, "largest_spin_moment_within_a_sphere_μB": 3.01, "best_other_order_less_best_altermagnet_meV_per_magnetic_atom": -116}, "ground_state": {"method": "r²SCAN", "program": "dft", "energy_above_hull_meV_per_atom": 226, "magnetic_order": "antiferromagnetic"}, "notes_on_the_results": {"notes": ["In the calculated order, spins are opposed in all of the Mn2–Mn2 pairs at 2.42 Å and in all of the Mn3–Mn3 pairs at 2.42 Å. An element's sites are numbered as they come in the structure. The real crystal's pattern can be another.", "It isn't an altermagnet, since a translation takes one spin's atoms to the other's, which makes the two spins' bands the same at every k-point. Of the orders that were searched, the best altermagnet lies 116 meV per magnetic atom higher. That compares the best order of each sort on the structure and k-points of the search's rougher runs, and so leaves out what each gains by relaxing.", "The remaining notes are on the crystal's structure and ground state.", "The crystal's relaxation moved far from the starting structure."]}}